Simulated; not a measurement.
{"reaction": "Ti(CH3)2Cp2 + NH2 → Ti(CH2)(CH3)Cp2 + NH3", "what": "Abstraction in the gas: NH2 takes H from C.", "abbreviations": {"Cp": "cyclopentadienyl, C5H5"}, "about": "One reaction of two uncharged molecules in the gas. The first is a precursor for atomic layer or chemical vapour deposition, a fragment of one or the product of its earlier exchanges, and the other a co-reactant, etchant, by-product or radical that it may meet. Such reactions run where doses overlap, and are only analogues of those on a surface. The reaction was listed by rule, so the same pair may react faster in another way, and its molecules may never have been made. Each is taken as a monomer, though some, such as BH3 and many of Al's, dimerise. Formulas show which atoms are joined, and no multiple bonds.", "method": {"program": "PySCF 2.15.1, in Gaussian basis sets with density fitting. Elements beyond Kr have scalar-relativistic core potentials, and lighter ones no relativity.", "search": "The learned potential OrbMol-v2 searched each molecule's shapes, conformers and spins. It sought the path from random guesses with the bonds half made, and by drawing the free molecules together, and followed each saddle down on both sides. Isomers of one complex are taken to interconvert freely.", "structures": "The lowest few forms of each molecule and the lowest path's saddles were relaxed in ωB97X-D3(BJ), in def2-TZVP with def2-SVP on C and H. So were that path's intermediates, and the reactants' complex and the deepest one where the potential binds them by over 34 kJ/mol, in one whole spin. That functional also gave the harmonic vibrations (by finite differences), the dipoles, the Mayer bond orders and the Hirshfeld charges, whose free atoms are spherical, spin-restricted Hartree–Fock ones.", "energies": "Single points on those structures in def2-TZVPD, with no counterpoise correction. ωB97M-V is the main method, and each molecule has the spin that is lowest in it. Open shells are unrestricted, and so is a singlet saddle, pair's complex or molecule with a partly filled d shell, where ωB97X-D3(BJ) finds that lower. Those states were tested for stability only in that functional, from which the others start. The d⁰ molecules of Cr, Ru and Os were tested too, unless a doubt says otherwise, but are taken as open shells only where all four functionals prefer that by 8 kJ/mol or more, since exact exchange favours it. Other singlet molecules are restricted and untested. r²SCAN has no exact exchange, and usually puts barriers too low. Spin–orbit coupling is left out, but for the levels of free O, OH and halogen atoms, which are from separate first-order PBE0 runs in our DFT code.", "thermal_terms": "Ideal gases at 1 bar, of rigid rotors with unscaled harmonic vibrations, each in one conformer. The entropy of modes under about 100 cm⁻¹ is damped by Grimme's formula. All the methods share these terms.", "rates": "Transition-state theory from the free reactants over each saddle, with Eckart's tunnelling. That is in series with their meeting, as hard spheres 5 Å across, and with the products' parting, by detailed balance with such a meeting (or for a single product, with its falling apart at kT/h). They're forward rates, in the limit of high pressure, with any complex in a steady state. An error of 10 kJ/mol changes one eightfold at 300 °C. The shared entropies' error can be tenfold too, and isn't in the spread."}, "known_errors": ["Against measurements on small molecules, ωB97M-V missed three of our five marks. Its reaction enthalpies are off by 7 kJ/mol on average (8%) in 27 cases with no transition metal, which passed, and by 20 (24%) in 14 with one, which missed. Its 16 rates of abstraction are off threefold on average, which passed. Its 12 other rates are off twentyfold, and their changes between like cases by 106%, which missed. The worst are its only two of transition metals: Ti(NMe2)4 with NH3 is ten million times too slow, for no known reason, and Fe(CO)4 with H2, which changes spin, 20,000 times too fast. Its 20 activation energies are off by 7 kJ/mol (42%), which missed. In that order CCSD(T), which lacks that Ti case, is off by 6%, 16%, elevenfold, eightfold and 21%. Four more cases have no calculated rate. Nearly all the rates are of silanes and germanes, and none is of Mo, W, Ru, Rh or Ir, nor of an exchange between centres, a silylation, an addition to an oxo or a transfer of O.", "In 47 random cases with a rate, most of them small, a separate search from other random starts gave one over ten times higher in 1 (2%), by 300,000 times, and over ten times lower in 2.", "DFT refines only the potential's lowest saddle for a stage, unless that fails. "], "molecules": {"Ti(CH3)2Cp2": {"spin": "singlet", "reacting_bonds": ["C–H 1.10 Å, order 0.91"], "dipole_D": 1.65, "symmetry_number": 2}, "NH2": {"spin": "doublet", "dipole_D": 1.95, "symmetry_number": 2}, "Ti(CH2)(CH3)Cp2": {"spin": "doublet", "dipole_D": 1.47, "symmetry_number": 1}, "NH3": {"spin": "singlet", "reacting_bonds": ["N–H 1.01 Å, order 1.00"], "charges_e": ["N -0.33"], "dipole_D": 1.7, "symmetry_number": 3}}, "reaction_enthalpy_at_298_K_kJ_mol": {"ωB97M-V": -42.5, "PW6B95-D3(BJ)": -44.7, "PBE0-D3(BJ)": -44.7, "r²SCAN-D4": -45.1, "range": "2.6 kJ/mol, 6% of their mean size", "signs": "agree"}, "of_which_zero_point_kJ_mol": 6.0, "reaction_entropy_at_298_K_J_mol_K": 5.8, "ωB97M-V_reaction_free_energy_at_1_bar_kJ_mol": {"100 °C": -44.7, "200 °C": -45.3, "300 °C": -46.0, "400 °C": -46.6}, "paths": [{"whole_spin": "doublet", "tries": 224, "path": "The lowest found. A lower one may exist.", "stages": [{"saddle_between": "the reactants' complex and the products' complex, by descents on the potential, whose saddle is like this one", "imaginary_mode_cm-1": "1693i", "enthalpy_over_the_free_reactants_at_298_K_kJ_mol": {"ωB97M-V": 17.5, "PW6B95-D3(BJ)": 7.1, "PBE0-D3(BJ)": -0.1, "r²SCAN-D4": -7.5, "range": "25.0 kJ/mol, 311% of their mean size", "signs": "differ"}, "of_which_zero_point_kJ_mol": -0.2, "entropy_at_298_K_J_mol_K": -140.9, "parting": ["C–H 1.27 Å, order 0.56"], "forming": ["N–H 1.34 Å, order 0.47"], "other_bonds_between_the_two": ["C–N 2.59 Å, order 0.12"], "charge_on_the_first_reactants_atoms_e": 0.07, "spin_on_them": 0.46, "structure_Å": "Ti 0.00 0.00 0.00; C -0.39 0.66 1.99; H -0.28 1.74 2.17; H 0.53 0.12 2.69; H -1.31 0.30 2.48; C 2.07 0.53 0.20; H 2.65 0.28 -0.70; H 2.51 -0.01 1.05; H 2.17 1.61 0.38; C 0.23 1.60 -1.76; H 1.20 1.74 -2.24; C -0.24 2.30 -0.62; H 0.32 3.05 -0.06; C -1.52 1.82 -0.30; H -2.15 2.15 0.53; C -1.85 0.80 -1.23; H -2.78 0.23 -1.25; C -0.76 0.67 -2.14; H -0.70 -0.02 -2.97; C 0.31 -2.05 -1.11; H 0.67 -2.06 -2.14; C -1.04 -2.03 -0.70; H -1.91 -2.00 -1.35; C -1.07 -2.01 0.71; H -1.96 -1.94 1.34; C 0.27 -2.05 1.18; H 0.60 -2.02 2.22; C 1.12 -2.09 0.05; H 2.21 -2.13 0.07; N 1.41 -0.19 3.65; H 2.12 0.52 3.43; H 0.93 0.20 4.47"}], "lowest_complexes_found": [{"what": "the reactants' complex", "enthalpy_over_the_free_reactants_at_298_K_kJ_mol": {"ωB97M-V": -7.9, "PW6B95-D3(BJ)": -7.3, "PBE0-D3(BJ)": -7.8, "r²SCAN-D4": -7.3, "range": "0.6 kJ/mol, of values near zero", "signs": "agree"}, "entropy_at_298_K_J_mol_K": -109.6, "parting": ["C–H 1.10 Å, order 0.91"], "forming": ["N–H 2.51 Å, order 0.00"], "charge_on_the_first_reactants_atoms_e": -0.01, "spin_on_them": 0.03}]}], "rates": {"°C": [100, 200, 300, 400], "log10_rate_constant_cm3_per_molecule_and_s": {"ωB97M-V": [-15.5, -15.1, -14.8, -14.5], "PW6B95-D3(BJ)": [-14.3, -14.1, -13.9, -13.7], "PBE0-D3(BJ)": [-13.6, -13.5, -13.4, -13.3], "r²SCAN-D4": [-12.8, -12.8, -12.8, -12.8], "range": [2.7, 2.3, 2.0, 1.7]}, "ωB97M-V_log10_chance_per_collision": [-6.3, -5.9, -5.6, -5.4], "ωB97M-V_limited_at_300_°C_by": "a saddle", "ωB97M-V_tunnelling_factor_at_the_highest_saddle": [5.4, 2.9, 2.1, 1.7]}, "run_times": ["search over shapes, conformers and spins, with the learned potential OrbMol-v2, 2 runs (28 to 29 atoms): 190 to 235 s each on 16 vCPUs (AMD EPYC).", "ωB97X-D3(BJ) relaxations and vibrations, and single points in four functionals, in PySCF, 2 runs (28 to 29 atoms): 4,002 to 6,202 s each on 8 vCPUs (AMD EPYC).", "search over shapes, conformers and spins, with the learned potential OrbMol-v2, 2 runs (3 to 4 atoms): 9 to 12 s each on 4 vCPUs (AMD EPYC).", "ωB97X-D3(BJ) relaxations and vibrations, and single points in four functionals, in PySCF, 2 runs (3 to 4 atoms): 12 to 16 s each on 4 vCPUs (AMD EPYC).", "search for a reaction's path, with the learned potential OrbMol-v2, 2 runs (32 atoms): 1,468 to 2,059 s each on 16 vCPUs (AMD EPYC).", "ωB97X-D3(BJ) saddle search and vibrations, and single points in four functionals, in PySCF (32 atoms): 6,171 s on 16 vCPUs (AMD EPYC).", "ωB97X-D3(BJ) relaxation of a complex, its vibrations, and single points in four functionals, in PySCF (32 atoms): 7,370 s on 16 vCPUs (AMD EPYC)."]}